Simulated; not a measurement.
{"series": "Reactions at a model of a silanol beside a methyl (a low-k SiOCH, as Si(OH)(CH3)(OSiH3)2), at its H–OSi(CH3)(OSiH3)2: oxidative addition", "what_changes": "the molecule", "about": "These values are gathered from the members' own records, and the series may have further members that aren't given here. A pair of members is compared in the methods that have both. The methods disagree on it if two put it in opposite orders, each by more than any stated margin, and it's otherwise too close to tell if one is within that margin. Signs are counted likewise. A percentage is null where the mean size is within the margin. Agreement between methods doesn't show that they're right.", "quantities": [{"quantity": "the reaction's enthalpy at 298 K, in kJ/mol", "methods_and_checks": ["Single points in def2-TZVPD in PySCF, on ωB97X-D3(BJ) structures (or in a few cases ωB97X-V's) that the learned potential OrbMol-v2 proposed, with harmonic thermal terms. Each is one reaction of free molecules in the gas, which was listed by rule, and the pair may react faster in another way. Against measurements on small molecules, ωB97M-V missed three of our five marks. Its reaction enthalpies are off by 7 kJ/mol on average (8%) in 27 cases with no transition metal, which passed, and by 20 (24%) in 14 with one, which missed. Its 16 rates of abstraction are off threefold on average, which passed. Its 12 other rates are off twentyfold, and their changes between like cases by 106%, which missed. The worst are its only two of transition metals: Ti(NMe2)4 with NH3 is ten million times too slow, for no known reason, and Fe(CO)4 with H2, which changes spin, 20,000 times too fast. Its 20 activation energies are off by 7 kJ/mol (42%), which missed. In that order CCSD(T), which lacks that Ti case, is off by 6%, 16%, elevenfold, eightfold and 21%. Four more cases have no calculated rate. Nearly all the rates are of silanes and germanes, and none is of Mo, W, Ru, Rh or Ir, nor of an exchange between centres, a silylation, an addition to an oxo or a transfer of O. The second reactant is a small molecule that stands for one site of a surface, and its other groups only cap the bonds that would go on into the solid. It's free in the gas, so it lacks the solid's stiffness, crowding and neighbouring sites, and a cap that bends round and binds can set a value or a trend. Each molecule is taken as a monomer, though some dimerise, as many of Al's do. No site's model was checked against a measurement on a surface. So a small difference between two sites may be chance."], "members": [{"member": "CoCp(CO) + Si(OH)(CH3)(OSiH3)2 → CoH(OSi(CH3)(OSiH3)2)Cp(CO) (Cp is cyclopentadienyl, C5H5) (CoCp(CO) as a triplet)", "note": "CoCp(CO) is a fragment of the precursor CoCp(CO)2, and the cost of making it is left out. Its own record has doubts.", "ωB97M-V": 10.9, "PW6B95-D3(BJ)": 20.6, "PBE0-D3(BJ)": 26.5, "r²SCAN-D4": -31.6}, {"member": "Mo(CO)5 + Si(OH)(CH3)(OSiH3)2 → MoH(OSi(CH3)(OSiH3)2)(CO)5", "note": "Mo(CO)5 is a fragment of the precursor Mo(CO)6, and the cost of making it is left out. Its own record has doubts.", "ωB97M-V": -33.4, "PW6B95-D3(BJ)": -11.6, "PBE0-D3(BJ)": -6.1, "r²SCAN-D4": -12.0}, {"member": "Mo(MeCp)(CO)(NO) + Si(OH)(CH3)(OSiH3)2 → MoH(OSi(CH3)(OSiH3)2)(MeCp)(CO)(NO) (MeCp is methylcyclopentadienyl, C6H7)", "note": "Mo(MeCp)(CO)(NO) is a fragment of the precursor Mo(MeCp)(CO)2(NO), and the cost of making it is left out. Its own record has doubts.", "ωB97M-V": -129.1, "PW6B95-D3(BJ)": -125.6, "PBE0-D3(BJ)": -121.1, "r²SCAN-D4": -135.4}, {"member": "Mo(cyclo[CH2CHCHCHCHCHCH])(CO)2 + Si(OH)(CH3)(OSiH3)2 → MoH(cyclo[CH2CHCHCHCHCHCH])(OSi(CH3)(OSiH3)2)(CO)2", "note": "Mo(cyclo[CH2CHCHCHCHCHCH])(CO)2 is a fragment of the precursor Mo(cyclo[CH2CHCHCHCHCHCH])(CO)3, and the cost of making it is left out. Its own record has doubts.", "ωB97M-V": -89.0, "PW6B95-D3(BJ)": -76.0, "PBE0-D3(BJ)": -67.1, "r²SCAN-D4": -78.0}, {"member": "MoCp2 + Si(OH)(CH3)(OSiH3)2 → MoH(OSi(CH3)(OSiH3)2)Cp2 (Cp is cyclopentadienyl, C5H5) (MoCp2 as a triplet)", "note": "MoCp2 is a fragment of the precursor MoH2Cp2, and the cost of making it is left out. Its own record has doubts.", "ωB97M-V": -114.3, "PW6B95-D3(BJ)": -129.9, "PBE0-D3(BJ)": -115.4, "r²SCAN-D4": -134.6}, {"member": "Ru(C2H5)Cp(CO) + Si(OH)(CH3)(OSiH3)2 → RuH(OSi(CH3)(OSiH3)2)(C2H5)Cp(CO) (Cp is cyclopentadienyl, C5H5)", "note": "Ru(C2H5)Cp(CO) is a fragment of the precursor Ru(C2H5)Cp(CO)2, and the cost of making it is left out. Its own record has doubts.", "ωB97M-V": 22.5, "PW6B95-D3(BJ)": 24.7, "PBE0-D3(BJ)": 26.1, "r²SCAN-D4": 2.7}, {"member": "Ru(chd)(CO)2 + Si(OH)(CH3)(OSiH3)2 → RuH(OSi(CH3)(OSiH3)2)(chd)(CO)2 (chd is 1,3-cyclohexadiene, C6H8)", "note": "Ru(chd)(CO)2 is a fragment of the precursor Ru(chd)(CO)3, and the cost of making it is left out. In the product the new group has bent back and binds the metal again (Ru–H 1.71 Å, order 0.39), which lowers its enthalpy and entropy. A surface may not allow that, unless it's by a neighbouring group of the site itself. Its own record has other doubts.", "ωB97M-V": -62.6, "PW6B95-D3(BJ)": -49.4, "PBE0-D3(BJ)": -48.9, "r²SCAN-D4": -56.6}, {"member": "Ru(tmm)(CO)2 + Si(OH)(CH3)(OSiH3)2 → RuH(OSi(CH3)(OSiH3)2)(tmm)(CO)2 (tmm is trimethylenemethane, C4H6)", "note": "Ru(tmm)(CO)2 is a fragment of the precursor Ru(tmm)(CO)3, and the cost of making it is left out. The pair has a bound form at -129 kJ/mol in ωB97M-V, far under both the free reactants and the products. Unless only a cap holds that, the molecule may stay on the site instead, or react in another way. In the product the new H bridges the metal and a ligand's carbon (C–H 1.49 Å, order 0.35), so it's no plain hydride. Its own record has other doubts.", "ωB97M-V": 45.3, "PW6B95-D3(BJ)": 46.3, "PBE0-D3(BJ)": 41.4, "r²SCAN-D4": 23.3}], "agreement": {"margin": 4.0, "all methods": {"on_each_member's_sign": {"agree": 6, "disagree": 1, "too_close_to_tell": 1}, "on_each_pair's_order": {"agree": 25, "disagree": 2, "too_close_to_tell": 1}}, "PW6B95-D3(BJ) against ωB97M-V": {"on_each_member's_sign": {"agree": 8, "disagree": 0}, "on_each_pair's_order": {"agree": 27, "disagree": 1}, "mean_difference": 6.1, "mean_absolute_difference_as_percent_of_the_mean_size": 15.8, "mean_absolute_difference_in_changes_between_members_as_percent_of_their_mean_size": 16.2}, "PBE0-D3(BJ) against ωB97M-V": {"on_each_member's_sign": {"agree": 8, "disagree": 0}, "on_each_pair's_order": {"agree": 27, "disagree": 0, "too_close_to_tell": 1}, "mean_difference": 10.6, "mean_absolute_difference_as_percent_of_the_mean_size": 18.8, "mean_absolute_difference_in_changes_between_members_as_percent_of_their_mean_size": 16.8}, "r²SCAN-D4 against ωB97M-V": {"on_each_member's_sign": {"agree": 6, "disagree": 1, "too_close_to_tell": 1}, "on_each_pair's_order": {"agree": 26, "disagree": 1, "too_close_to_tell": 1}, "mean_difference": -9.06, "mean_absolute_difference_as_percent_of_the_mean_size": 29.4, "mean_absolute_difference_in_changes_between_members_as_percent_of_their_mean_size": 31.5}}}, {"quantity": "the enthalpy of the fastest path's highest saddle over the free reactants at 298 K, in kJ/mol", "methods_and_checks": ["Single points in def2-TZVPD in PySCF, on ωB97X-D3(BJ) structures (or in a few cases ωB97X-V's) that the learned potential OrbMol-v2 proposed, with harmonic thermal terms. Each is one reaction of free molecules in the gas, which was listed by rule, and the pair may react faster in another way. Against measurements on small molecules, ωB97M-V missed three of our five marks. Its reaction enthalpies are off by 7 kJ/mol on average (8%) in 27 cases with no transition metal, which passed, and by 20 (24%) in 14 with one, which missed. Its 16 rates of abstraction are off threefold on average, which passed. Its 12 other rates are off twentyfold, and their changes between like cases by 106%, which missed. The worst are its only two of transition metals: Ti(NMe2)4 with NH3 is ten million times too slow, for no known reason, and Fe(CO)4 with H2, which changes spin, 20,000 times too fast. Its 20 activation energies are off by 7 kJ/mol (42%), which missed. In that order CCSD(T), which lacks that Ti case, is off by 6%, 16%, elevenfold, eightfold and 21%. Four more cases have no calculated rate. Nearly all the rates are of silanes and germanes, and none is of Mo, W, Ru, Rh or Ir, nor of an exchange between centres, a silylation, an addition to an oxo or a transfer of O. The second reactant is a small molecule that stands for one site of a surface, and its other groups only cap the bonds that would go on into the solid. It's free in the gas, so it lacks the solid's stiffness, crowding and neighbouring sites, and a cap that bends round and binds can set a value or a trend. Each molecule is taken as a monomer, though some dimerise, as many of Al's do. No site's model was checked against a measurement on a surface. So a small difference between two sites may be chance."], "members": [{"member": "CoCp(CO) + Si(OH)(CH3)(OSiH3)2 → CoH(OSi(CH3)(OSiH3)2)Cp(CO) (Cp is cyclopentadienyl, C5H5) (CoCp(CO) as a triplet)", "note": "CoCp(CO) is a fragment of the precursor CoCp(CO)2, and the cost of making it is left out. Its own record has doubts.", "ωB97M-V": 81.4, "PW6B95-D3(BJ)": 83.8, "PBE0-D3(BJ)": 85.2, "r²SCAN-D4": 26.2}, {"member": "Mo(CO)5 + Si(OH)(CH3)(OSiH3)2 → MoH(OSi(CH3)(OSiH3)2)(CO)5", "note": "Mo(CO)5 is a fragment of the precursor Mo(CO)6, and the cost of making it is left out. Its own record has doubts.", "ωB97M-V": 62.8, "PW6B95-D3(BJ)": 69.3, "PBE0-D3(BJ)": 71.8, "r²SCAN-D4": 60.5}, {"member": "Mo(MeCp)(CO)(NO) + Si(OH)(CH3)(OSiH3)2 → MoH(OSi(CH3)(OSiH3)2)(MeCp)(CO)(NO) (MeCp is methylcyclopentadienyl, C6H7)", "note": "Mo(MeCp)(CO)(NO) is a fragment of the precursor Mo(MeCp)(CO)2(NO), and the cost of making it is left out. Its own record has doubts.", "ωB97M-V": -33.5, "PW6B95-D3(BJ)": -41.3, "PBE0-D3(BJ)": -45.9, "r²SCAN-D4": -58.6}, {"member": "Mo(cyclo[CH2CHCHCHCHCHCH])(CO)2 + Si(OH)(CH3)(OSiH3)2 → MoH(cyclo[CH2CHCHCHCHCHCH])(OSi(CH3)(OSiH3)2)(CO)2", "note": "Mo(cyclo[CH2CHCHCHCHCHCH])(CO)2 is a fragment of the precursor Mo(cyclo[CH2CHCHCHCHCHCH])(CO)3, and the cost of making it is left out. Its own record has doubts.", "ωB97M-V": -6.3, "PW6B95-D3(BJ)": -4.5, "PBE0-D3(BJ)": -13.1, "r²SCAN-D4": -26.6}, {"member": "MoCp2 + Si(OH)(CH3)(OSiH3)2 → MoH(OSi(CH3)(OSiH3)2)Cp2 (Cp is cyclopentadienyl, C5H5) (MoCp2 as a triplet)", "note": "MoCp2 is a fragment of the precursor MoH2Cp2, and the cost of making it is left out. Its own record has doubts.", "ωB97M-V": 24.3, "PW6B95-D3(BJ)": 5.8, "PBE0-D3(BJ)": 17.1, "r²SCAN-D4": 3.7}, {"member": "Ru(C2H5)Cp(CO) + Si(OH)(CH3)(OSiH3)2 → RuH(OSi(CH3)(OSiH3)2)(C2H5)Cp(CO) (Cp is cyclopentadienyl, C5H5)", "note": "Ru(C2H5)Cp(CO) is a fragment of the precursor Ru(C2H5)Cp(CO)2, and the cost of making it is left out. Its own record has doubts.", "ωB97M-V": 76.7, "PW6B95-D3(BJ)": 77.8, "PBE0-D3(BJ)": 73.7, "r²SCAN-D4": 51.0}, {"member": "Ru(chd)(CO)2 + Si(OH)(CH3)(OSiH3)2 → RuH(OSi(CH3)(OSiH3)2)(chd)(CO)2 (chd is 1,3-cyclohexadiene, C6H8)", "note": "Ru(chd)(CO)2 is a fragment of the precursor Ru(chd)(CO)3, and the cost of making it is left out. Its own record has doubts.", "ωB97M-V": 57.0, "PW6B95-D3(BJ)": 67.9, "PBE0-D3(BJ)": 66.5, "r²SCAN-D4": 54.2}, {"member": "Ru(tmm)(CO)2 + Si(OH)(CH3)(OSiH3)2 → RuH(OSi(CH3)(OSiH3)2)(tmm)(CO)2 (tmm is trimethylenemethane, C4H6)", "note": "Ru(tmm)(CO)2 is a fragment of the precursor Ru(tmm)(CO)3, and the cost of making it is left out. Its own record has doubts.", "ωB97M-V": 69.5, "PW6B95-D3(BJ)": 72.4, "PBE0-D3(BJ)": 67.1, "r²SCAN-D4": 49.4}], "agreement": {"margin": 4.0, "all methods": {"on_each_member's_sign": {"agree": 7, "disagree": 0, "too_close_to_tell": 1}, "on_each_pair's_order": {"agree": 18, "disagree": 7, "too_close_to_tell": 3}}, "PW6B95-D3(BJ) against ωB97M-V": {"on_each_member's_sign": {"agree": 8, "disagree": 0}, "on_each_pair's_order": {"agree": 26, "disagree": 0, "too_close_to_tell": 2}, "mean_difference": -0.0875, "mean_absolute_difference_as_percent_of_the_mean_size": 12.6, "mean_absolute_difference_in_changes_between_members_as_percent_of_their_mean_size": 20.8}, "PBE0-D3(BJ) against ωB97M-V": {"on_each_member's_sign": {"agree": 8, "disagree": 0}, "on_each_pair's_order": {"agree": 25, "disagree": 1, "too_close_to_tell": 2}, "mean_difference": -1.19, "mean_absolute_difference_as_percent_of_the_mean_size": 13.1, "mean_absolute_difference_in_changes_between_members_as_percent_of_their_mean_size": 19.6}, "r²SCAN-D4 against ωB97M-V": {"on_each_member's_sign": {"agree": 7, "disagree": 0, "too_close_to_tell": 1}, "on_each_pair's_order": {"agree": 19, "disagree": 7, "too_close_to_tell": 2}, "mean_difference": -21.5, "mean_absolute_difference_as_percent_of_the_mean_size": 41.8, "mean_absolute_difference_in_changes_between_members_as_percent_of_their_mean_size": 36.8}}}]}